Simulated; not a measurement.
{"film": "amorphous In–Ga–Zn oxide (In:Ga:Zn = 1:1:2)", "defect": "one added O", "series": "Added O atoms in amorphous In–Ga–Zn oxide (In:Ga:Zn = 1:1:2), from site to site", "method": "Plane-wave PAW DFT in our DFT code, at the one k-point (¼, ¼, ¼) and at the film's own fixed lattice. r²SCAN found the structures, with the middle of a smooth cutoff at 330 eV in the searches and then at 540 eV. HSE06, DD-PBE0 and HISS are single points at those structures, at 510 eV. DD-PBE0 has 1/ε∞ = 0.28 of exact exchange, by the film's calculated ε∞, and HISS is a double range-separated hybrid. An even number of electrons was relaxed without spin, and then tested for a lower magnetic state in r²SCAN, but in the hybrids only at a peroxide's saddles with a narrow gap. \"HSE06, relaxed\" is no single point, but has each structure converged again in HSE06. At each charge DFT relaxed starting structures about the site. Where a first round of those gave a form of the wanted sort, with an even number of electrons, a learned potential proposed more. The lowest form of that sort was taken, which needn't be the lowest in the cell. Where hops were searched, it then settled, step by step, into any lower minimum that it reaches with its charge kept, either over less than 0.2 eV or, if that minimum is no hop away, by a way no higher than its lowest hop. The film wasn't annealed about it. At −2 the added O is an oxide ion like the rest, and is taken to be the one that is left over when all O are matched to the perfect film's sites by the least movement. At 0 two O are bonded, as a peroxide. The first starts lay within about 3.5 Å of the chosen O, and were followed wherever they relaxed to. The charge −1, which has one hole within 4.2 Å of the added O, was searched from their forms. A single hole counts as trapped if two atoms have at least 0.45 of its spin in r²SCAN, by Hirshfeld's moments. r²SCAN tends to spread a hole, and to distort the film too little about it. It may find none where a hybrid would, and the hybrids' single points may bind one too weakly. That, or a missed form, would make the correlation energy U too low. So a hole was also relaxed in HSE06 directly, with the metals pushed back from one O near the defect, and the spin set there. It began from r²SCAN's lowest minimum, or from the form with no hole, and r²SCAN's starts may include its result. In \"HSE06, relaxed\", levels and comparisons between sites take the lower of the two forms, unless that hole went over 4.2 Å away. Where it's over 0.1 eV the lower, those comparisons leave out the other methods' values that involve this charge, as a film's means always do. They leave out those values in every method where HSE06's hole didn't stay at the defect, and r²SCAN's lies over 0.2 eV above one that spread or went elsewhere. A hop moves the defect by over 1.5 Å, or changes which anions are bonded to each other. It keeps its charge all the way, and in r²SCAN has a barrier back of at least 0.15 eV. Ways on which the charge leaves for a band weren't aimed at, and don't count. An oxide ion often moves by pushing on the next, so any O within 3 Å of it may make that move. But where the spare's own place moves no more than 1.5 Å, it's called a rearrangement, and isn't ranked among the ion's hops. A peroxide's paths were searched without spin, so a lower one on which its two holes part would be missed. A hop's barrier is r²SCAN's highest saddle over the start, with no zero-point energy or correction for images. Where it has several, those within 0.1 eV of that one were tested too, and some lower ones, as where its prefactor is large. So was every saddle at which a peroxide's bond is over 1.6 Å long, or shared with a third O, as the hybrids raise those. Its rate adds the waiting time over any of them that lengthens the wait by a quarter or more in some method. An untested one may still be the slowest. A rate is along that one way, and counts no time in any minimum but the start. A hop's end may fall further. A single hop may be undone, so these aren't the activation energies of diffusion. Climbing-image nudged elastic bands (NEBs) ran towards the likeliest neighbouring minima. A saddle was sought at each hump, and any that converged was relaxed down both sides, until saddles, or NEBs with no hump, joined the two ends, or a few rounds had run. The lowest hops found are given, with each sort of end in turn. Rates are from harmonic transition-state theory with quantum modes and no thermal expansion, times Skodje and Truhlar's tunnelling factor for a parabolic barrier. A prefactor is one saddle's rate divided by exp(−barrier/kT), so it includes the zero-point energy, which the barrier leaves out. Every method's rate has r²SCAN's prefactor, in which any other mode within 15 cm⁻¹ of zero counts as 15. The modes are the whole cell's, at the lower cutoff. Structures and charges are r²SCAN's. A way that was still unjoined after a few rounds of NEBs was dropped, unless those put it under every joined hop, in which case more were run. In, Ga and Zn count as bonded to O, F or N within 2.65, 2.35 and 2.5 Å, and to Cl within 0.35 more. Two anions are bonded within 2.1 Å, or 2.3 with Cl. A metal's count of O leaves out an added O₂. Its bond to O is broken or made if it passes that length by 0.15 Å on both sides.", "film's_making": "The film is modelled by 8 cubic, periodic and stoichiometric cells of 162 atoms, with no surface and no hydrogen of their own. A learned potential cooled each from a melt, at 30 K/ps from 1,900 to 700 K, at no pressure. Most compositions were cooled more slowly, but those like this one then tend to crystallise. r²SCAN relaxed the cells to zero pressure, though a cube keeps a shear stress of about 1 GPa, and aged them: it put a vacancy (neutral, and +2) or a proton at each O, or a hydride beside each metal atom, relaxed, undid that and relaxed again, and kept any form that was over 0.04 eV lower with no O–O or metal–metal bond. A wider search can still find lower ones. A sputtered or ALD film isn't made so, and its structure may differ.", "known_errors": "At 14 sites of seven such defects in two compositions, r²SCAN's search was repeated with about twice the starts and paths. Two, of F and Cl in an O's place, found lower starts and hadn't ended. Of the others' 14 lowest barriers, eight stayed within 0.05 eV, and six fell, by 3 to 23%, so a lower hop is often missed. Converged again in cells four times as large, in r²SCAN at the lower cutoff, 13 barriers moved by 0.06 eV (root mean square; 4% of their mean), and one of them by about 20%. Another, which moves 26 atoms, didn't converge there. At the same structures, 94 r²SCAN barriers, none of them O₂'s, differed in VASP by 0.05 eV (root mean square; 4% of their mean), and the oxide ion's by 9%. Against the RPA at the same structures, 131 barriers of F, Cl, N₂ and the oxide ion differed by 8% in r²SCAN, 4% in HSE06, 5% in DD-PBE0 and 14% in HISS (root mean squares, over their mean of 1.3 eV). But 31 of a peroxide were on average 5% under the RPA's in r²SCAN, and 28% over it in HSE06, 33% in DD-PBE0 and 55% in HISS. These defects' prefactors weren't tested, and nor was the harmonic approximation.", "lab_check": "We know of no measured barrier or rate that is surely this defect's, so these values are unchecked.", "cell": {"atoms": "In18 Ga18 Zn36 O90", "side_Å": 12.61, "film's_density_g/cm³": 5.67}, "site": "cell 3, site 120, an O that was chosen at random, apart from its cell's others", "charges": [{"charge": "−2", "start": {"it_is": "an oxide ion", "its_anions": [{"atom": "O", "its_metals_(and_how_many_O_each_has)": "Zn at 1.90 Å (5 O), Ga at 2.03 Å (5 O), Zn at 2.07 Å (4 O), In at 2.17 Å (6 O)", "Bader_charge_e": -1.29}]}, "other_charges'_lowest_forms,_with_electrons_at_the_conduction_edge": {"0": {"away_Å": 4.4, "over_this_start,_with_that_move_but_no_barrier_eV": {"r²SCAN": 1.25, "HSE06": 1.77, "DD-PBE0": 2.66, "HISS": 2.88, "HSE06, relaxed": 1.82}}, "−1": {"away_Å": 0.0, "over_this_start,_with_that_move_but_no_barrier_eV": {"r²SCAN": 0.73, "HSE06": 1.17, "DD-PBE0": 1.61, "HISS": 1.69, "HSE06, relaxed": 1.2}}}, "search": "22 relaxations at neighbouring places, 19 NEBs and 22 saddles, some of which may be the same", "hops": [{"hop": "the spare oxide ion moves on", "the_spare's_place_moves,_whichever_O_takes_it,_by_Å": 2.04, "saddles_on_the_way": 5, "film's_change": {"furthest_move": "O by 2.04 Å", "move_over_0.5_Å": "3 O, 2 Zn and 1 Ga", "bonds_broken": "1 In–O, 1 Ga–O and 4 Zn–O", "bonds_made": "2 Ga–O and 5 Zn–O"}, "saddle": {"its_unstable_mode_moves_most": "O", "moving_O's_metals": "Ga at 1.88 Å (5 O), Zn at 1.91 Å (4 O), Zn at 2.13 Å (5 O)", "imaginary_wavenumber_cm⁻¹": 110}, "end": {"it_is": "an oxide ion", "its_anions": [{"atom": "O", "its_metals_(and_how_many_O_each_has)": "Ga at 1.93 Å (5 O), Ga at 1.96 Å (5 O), Zn at 2.04 Å (5 O), Zn at 2.14 Å (4 O)", "Bader_charge_e": -1.35}]}, "end_over_the_start_eV": {"r²SCAN": 0.22, "HSE06": 0.21, "DD-PBE0": 0.22, "HISS": 0.29}, "barrier_eV": {"r²SCAN": 0.45, "HSE06": 0.46, "DD-PBE0": 0.47, "HSE06, relaxed": 0.46}, "barrier's_range_across_methods": {"eV": 0.03, "percent_of_their_mean": 7}, "zero-point_change_eV": -0.03, "other_saddles_that_slow_it": [{"over_r²SCAN's_highest_eV": {"r²SCAN": -0.04, "HSE06": -0.01, "DD-PBE0": 0.0, "HISS": 0.12}, "imaginary_wavenumber_cm⁻¹": 153, "zero-point_change_eV": -0.07, "prefactor_THz": {"100 °C": 270.0, "250 °C": 220.0, "400 °C": 200.0}}, {"over_r²SCAN's_highest_eV": {"r²SCAN": -0.11, "HSE06": -0.08, "DD-PBE0": -0.07, "HISS": 0.02}, "imaginary_wavenumber_cm⁻¹": 90, "zero-point_change_eV": -0.06, "prefactor_THz": {"100 °C": 65.0, "250 °C": 54.0, "400 °C": 50.0}}, {"over_r²SCAN's_highest_eV": {"r²SCAN": -0.13, "HSE06": -0.1, "DD-PBE0": -0.09, "HISS": -0.02}, "imaginary_wavenumber_cm⁻¹": 52, "zero-point_change_eV": -0.05, "prefactor_THz": {"100 °C": 38.0, "250 °C": 32.0, "400 °C": 30.0}}], "rates": {"100 °C": {"prefactor_THz": 65.0, "log10_of_the_rate_per_second": {"r²SCAN": 7.6, "HSE06": 7.5, "DD-PBE0": 7.3, "HISS": 6.1, "HSE06, relaxed": 7.5}, "range_in_decades": 1.5}, "250 °C": {"prefactor_THz": 62.0, "log10_of_the_rate_per_second": {"r²SCAN": 9.3, "HSE06": 9.1, "DD-PBE0": 9.0, "HISS": 8.2, "HSE06, relaxed": 9.2}, "range_in_decades": 1.1}, "400 °C": {"prefactor_THz": 62.0, "log10_of_the_rate_per_second": {"r²SCAN": 10.2, "HSE06": 10.1, "DD-PBE0": 9.9, "HISS": 9.3, "HSE06, relaxed": 10.1}, "range_in_decades": 0.9}}, "notes": ["At the end, relaxing in HSE06 led to another structure, with a move of 0.5 Å, so that has no value.", "Its rates count the other saddles given too, while the barrier and the prefactor beside them are those of r²SCAN's highest alone. A height over it is from single points at both saddles, as the search left them, with spin tested only at a narrow gap. Relaxed HSE06 takes HSE06's."]}, {"hop": "the spare oxide ion moves on", "the_spare's_place_moves,_whichever_O_takes_it,_by_Å": 4.12, "saddles_on_the_way": 2, "film's_change": {"furthest_move": "O by 1.79 Å", "move_over_0.5_Å": "4 O and 1 Zn", "bonds_broken": "1 Ga–O and 4 Zn–O", "bonds_made": "1 In–O and 1 Ga–O"}, "saddle": {"its_unstable_mode_moves_most": "O", "moving_O's_metals": "Zn at 1.82 Å (3 O), Zn at 1.94 Å (4 O), Zn at 2.11 Å (6 O)", "atoms_within_3.5_Å_of_the_moving_O_xyz": "O 0.00 0.00 0.00; Zn -0.45 0.63 -1.64; Zn -1.10 0.79 1.38; Zn 1.79 0.08 1.11; Ga -1.22 -2.22 0.22; O -1.63 -1.19 1.75; O 0.54 0.96 2.50; Zn 1.64 -2.18 -0.24; O 1.14 -1.87 1.72; O 0.04 -2.59 -1.20; O 2.76 -0.57 -0.58; O 0.84 0.29 -2.94; O -2.24 0.77 -2.19; Zn -0.03 -1.01 3.08; O -2.23 2.25 0.84", "imaginary_wavenumber_cm⁻¹": 102}, "end": {"it_is": "an oxide ion", "its_anions": [{"atom": "O", "its_metals_(and_how_many_O_each_has)": "Zn at 1.81 Å (3 O), Zn at 1.96 Å (4 O), Zn at 2.06 Å (6 O), Zn at 2.50 Å (5 O)", "Bader_charge_e": -1.28}]}, "end_over_the_start_eV": {"r²SCAN": 0.26, "HSE06": 0.39, "DD-PBE0": 0.43, "HISS": 0.55}, "barrier_eV": {"r²SCAN": 0.53, "HSE06": 0.65, "DD-PBE0": 0.68, "HISS": 0.8, "HSE06, relaxed": 0.65}, "barrier's_range_across_methods": {"eV": 0.27, "percent_of_their_mean": 41}, "zero-point_change_eV": -0.04, "other_saddles_that_slow_it": [{"over_r²SCAN's_highest_eV": {"r²SCAN": -0.11, "HSE06": -0.22, "DD-PBE0": -0.24, "HISS": -0.34}, "imaginary_wavenumber_cm⁻¹": 103, "zero-point_change_eV": 0.01, "prefactor_THz": {"100 °C": 2.6, "250 °C": 2.7, "400 °C": 2.8}}], "rates": {"100 °C": {"prefactor_THz": 31.0, "log10_of_the_rate_per_second": {"r²SCAN": 6.3, "HSE06": 4.7, "DD-PBE0": 4.2, "HISS": 2.7, "HSE06, relaxed": 4.8}, "range_in_decades": 3.6}, "250 °C": {"prefactor_THz": 28.0, "log10_of_the_rate_per_second": {"r²SCAN": 8.1, "HSE06": 7.2, "DD-PBE0": 6.8, "HISS": 5.7, "HSE06, relaxed": 7.2}, "range_in_decades": 2.4}, "400 °C": {"prefactor_THz": 27.0, "log10_of_the_rate_per_second": {"r²SCAN": 9.1, "HSE06": 8.5, "DD-PBE0": 8.2, "HISS": 7.4, "HSE06, relaxed": 8.5}, "range_in_decades": 1.7}}, "notes": ["At the end, relaxing in HSE06 led to another structure, with a move of 0.7 Å, so that has no value.", "Its rates count the other saddle given too, while the barrier and the prefactor beside them are those of r²SCAN's highest alone. A height over it is from single points at both saddles, as the search left them, with spin tested only at a narrow gap. Relaxed HSE06 takes HSE06's."]}], "barriers_of_the_other_hops_that_were_found,_in_r²SCAN_at_the_lower_cutoff_eV": [0.67, 0.67, 0.84, 0.93], "notes": ["r²SCAN's search also met a minimum 0.38 eV under the start, with the defect 4.3 Å away and 14 of the atoms moved by over 0.5 Å. That may be a gain of the film's own."]}, {"charge": "0", "start": {"it_is": "a peroxide ion", "bonds": ["O–O at 1.518 Å"], "its_anions": [{"atom": "O", "its_metals_(and_how_many_O_each_has)": "Ga at 2.13 Å (5 O), Zn at 2.16 Å (5 O), In at 2.22 Å (6 O)", "Bader_charge_e": -0.71}, {"atom": "O", "its_metals_(and_how_many_O_each_has)": "Ga at 1.91 Å (5 O), Zn at 2.10 Å (5 O), Zn at 2.11 Å (5 O)", "Bader_charge_e": -0.74}]}, "other_charges'_lowest_forms,_with_electrons_at_the_conduction_edge": {"−1": {"away_Å": 4.4, "over_this_start,_with_that_move_but_no_barrier_eV": {"r²SCAN": -0.51, "HSE06": -0.6, "DD-PBE0": -1.04, "HISS": -1.19, "HSE06, relaxed": -0.63}}, "−2": {"away_Å": 4.4, "over_this_start,_with_that_move_but_no_barrier_eV": {"r²SCAN": -1.25, "HSE06": -1.77, "DD-PBE0": -2.66, "HISS": -2.88, "HSE06, relaxed": -1.82}}}, "search": "36 relaxations at neighbouring places, 25 NEBs and 28 saddles, some of which may be the same", "hops": [{"hop": "the O–O bond passes to another pair of O", "saddles_on_the_way": 1, "film's_change": {"furthest_move": "O by 2.12 Å", "move_over_0.5_Å": "4 O and 3 Zn", "bonds_broken": "1 Ga–O and 6 Zn–O", "bonds_made": "2 Ga–O and 3 Zn–O"}, "saddle": {"its_unstable_mode_moves_most": "O", "bonds": ["O–O at 1.968 Å", "O–O at 1.901 Å"], "its_anions": [{"atom": "O", "its_metals_(and_how_many_O_each_has)": "Zn at 1.99 Å (4 O), Ga at 2.10 Å (5 O), Ga at 2.16 Å (5 O)", "Bader_charge_e": -0.73}, {"atom": "O", "its_metals_(and_how_many_O_each_has)": "Ga at 1.93 Å (5 O), Zn at 2.02 Å (4 O), In at 2.36 Å (6 O)", "Bader_charge_e": -1.03}, {"atom": "O", "its_metals_(and_how_many_O_each_has)": "Ga at 1.87 Å (5 O), Zn at 1.99 Å (4 O), In at 2.30 Å (6 O)", "Bader_charge_e": -1.0}], "moving_O's_metals": "Zn at 1.99 Å (4 O), Ga at 2.10 Å (5 O), Ga at 2.16 Å (5 O)", "atoms_within_3.5_Å_of_the_moving_O_xyz": "O 0.00 0.00 0.00; O 1.04 1.37 0.80; O -1.43 -1.16 -0.69; Zn 1.34 -1.42 -0.39; Ga -0.76 1.84 0.68; Ga -1.09 0.36 -1.83; Zn 1.10 0.25 2.45; O -1.25 2.19 -1.07; O 0.58 0.11 -2.75; O -2.30 1.00 1.37; In -2.34 -1.14 1.48; O 1.21 -2.49 1.19; O -0.63 -0.83 2.88; O 3.16 -0.69 -0.47; Zn -0.85 -2.81 -1.71; O 1.11 -2.68 -1.83; Zn 2.25 0.96 -2.49", "imaginary_wavenumber_cm⁻¹": 233}, "end": {"it_is": "a peroxide ion", "bonds": ["O–O at 1.475 Å"], "its_anions": [{"atom": "O", "its_metals_(and_how_many_O_each_has)": "Ga at 1.90 Å (6 O), Zn at 2.06 Å (4 O)", "Bader_charge_e": -0.74}, {"atom": "O", "its_metals_(and_how_many_O_each_has)": "Zn at 2.01 Å (4 O), In at 2.19 Å (6 O)", "Bader_charge_e": -0.66}]}, "end_over_the_start_eV": {"r²SCAN": -0.29, "HSE06": -0.4, "DD-PBE0": -0.42, "HISS": -0.51, "HSE06, relaxed": -0.38}, "barrier_eV": {"r²SCAN": 0.64, "HSE06": 0.95, "DD-PBE0": 1.01, "HSE06, relaxed": 0.98}, "barrier's_range_across_methods": {"eV": 0.53, "percent_of_their_mean": 56}, "zero-point_change_eV": 0.01, "rates": {"100 °C": {"prefactor_THz": 0.83, "log10_of_the_rate_per_second": {"r²SCAN": 3.2, "HSE06": -1.0, "DD-PBE0": -1.7, "HISS": -3.9, "HSE06, relaxed": -1.3}, "range_in_decades": 7.2}, "250 °C": {"prefactor_THz": 0.86, "log10_of_the_rate_per_second": {"r²SCAN": 5.7, "HSE06": 2.7, "DD-PBE0": 2.2, "HISS": 0.6, "HSE06, relaxed": 2.5}, "range_in_decades": 5.1}, "400 °C": {"prefactor_THz": 0.88, "log10_of_the_rate_per_second": {"r²SCAN": 7.1, "HSE06": 4.8, "DD-PBE0": 4.4, "HISS": 3.1, "HSE06, relaxed": 4.6}, "range_in_decades": 4.0}}}], "barriers_of_the_other_hops_that_were_found,_in_r²SCAN_at_the_lower_cutoff_eV": [0.7, 1.04, 1.06, 1.15, 1.22, 1.44, 1.66], "notes": ["r²SCAN's search also met a minimum 0.29 eV under the start, with the defect 3.0 Å away and 7 of the atoms moved by over 0.5 Å.", "In r²SCAN, HSE06, DD-PBE0, HISS and relaxed HSE06, another charge's lowest form lies under the top of every hop that was found, so it may sooner change its charge in a film that has free electrons. Doing so in place may take more."]}], "note_on_the_runs": "A run of rough relaxations has up to four, with the time of all and the steps of the longest.", "run_times": ["rough r²SCAN relaxations of a search, in our DFT code, 15 runs (163 atoms): 319 to 2,688 s each on 4 vCPUs (AMD EPYC, Intel Xeon).", "rough r²SCAN bands, with their saddles and descents, in our DFT code, 44 runs (163 atoms): 142 to 4,603 s each on 4 vCPUs (AMD EPYC, Intel Xeon).", "r²SCAN saddle search and single point, in our DFT code, 3 runs (163 atoms): 205 to 566 s each on 8 vCPUs (AMD EPYC, Intel Xeon).", "single points in HSE06, DD-PBE0, HISS, with the search for lower states, in our DFT code (163 atoms): 46 s on one H100.", "HSE06 saddle search and single point, in our DFT code (163 atoms): 31 s on one H100.", "r²SCAN relaxation and single point, in our DFT code, 3 runs (163 atoms): 232 to 481 s each on 8 vCPUs (Intel Xeon).", "single points in HSE06, DD-PBE0, HISS, with the search for lower states, in our DFT code, 5 runs (163 atoms): 705 to 899 s each on 16 vCPUs (AMD EPYC).", "HSE06 relaxation and single point, in our DFT code, 3 runs (163 atoms): 382 to 572 s each on 16 vCPUs (AMD EPYC).", "the whole cell's rough r²SCAN force constants, by finite differences, in our DFT code, 4 runs (163 atoms): 9,650 to 17,552 s each on 4 vCPUs (AMD EPYC, Intel Xeon).", "HSE06 saddle search and single point, in our DFT code, 2 runs (163 atoms): 695 to 702 s each on 16 vCPUs (AMD EPYC).", "the whole cell's rough r²SCAN force constants, by finite differences, in our DFT code, 5 runs (163 atoms): 159 to 206 s each on one H100.", "single points in r²SCAN, HSE06, DD-PBE0, HISS, with the search for lower states, in our DFT code, 6 runs (163 atoms): 38 to 63 s each on one H100."]}